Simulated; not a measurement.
{"property": "the binding of an adsorbed atom to a step, and its effect on the step's energy", "crystal": "fcc Cu", "terrace": "(100)", "step": "the step along [011]", "guest": "P", "series": ["Adsorbed atoms at the step along [011] on Cu(100), by the guest", "P adsorbed at steps, by the surface and its step"], "method": "Plane-wave PAW DFT in VASP 6.6.1, in r²SCAN+rVV10, PBEsol and RPBE, with the datasets P and Cu (made for PBE), a cutoff of 400 eV and 0.3 eV of first-order Methfessel–Paxton smearing, from which the energies are extrapolated to none. In rVV10, b is 11.95. PBEsol relaxed the atoms, keeping their symmetry, until no force passed 0.018 eV/Å, with rough real-space projectors and 12 k-points in the whole zone. Each method's energy is a single point on that structure, stretched to the method's own bulk lattice, on 39 k-points in PBEsol and as dense a mesh in the others. The runs have no spin. There is no spin–orbit, zero-point or thermal term. No reconstruction was tried, though some real faces and edges have one. The slab is a (9 -1 1) vicinal face of 81 atoms, about 6 layers thick with its lowest 39 atoms held, whose terraces are 11.4 Å wide. It has one guest in each 7.6 Å along the steps. The k-mesh is about 1.4 times as dense each way as our usual one. All sites share that cell and k-mesh, and the single points have a dipole correction.", "definitions": "The guest was relaxed from 3 hollow, bridge and top sites in the terrace's middle, and from 5 at the step: the hollows beside its edge or its foot, which is the lower terrace's first bare row, and the edge's bridges and tops. Of those starts, 4 were stopped after at most 15 steps, while still moving and over 0.5 eV above the lowest at the same place. Starts that ended alike are listed once, and one that slid to a repeat of a terrace's site nearer to a step is left out, though it can lie lower. Up to three sites at each place, within 0.15 eV of its lowest, then had each method's single point. No vibrations were calculated, so some sites may be saddles. Sites under the surface, at kinks or in place of a host's atom weren't tried, and may lie lower. The binding is the lowest energy in the terrace's middle less the lowest at the step, so a positive one means that the guest gathers at steps. The ratio of occupancies is the Boltzmann factor of that alone, for dilute guests in equilibrium. The change in the step's energy is for moving one guest from the terraces to each 7.6 Å of step. Distances are PBEsol's, with the edge and the terrace's plane taken at the unrelaxed sites, and neighbours' coordinates are along the step, across it towards the lower terrace, and up from the terrace. A change in the work function is from the clean slab's, is converged only to about 0.04 eV, and is left out where a run's density hadn't settled enough for that.", "known_errors": "This method missed our check against 30 observations of whether a guest gathers at steps, which asked it to beat always guessing steps. The sign of r²SCAN+rVV10's binding was right in 27 of the 29 that it was run on, and PBEsol's and RPBE's in 28 of 30, exactly as many as by that guess. Every wrong sign was that of a binding within about 0.06 eV of zero, and r²SCAN+rVV10's for Fe in Pt compared unlike magnetic states. The test is weak: only two of the observed guests stay on terraces, several were seen as rows and not as single atoms, and it doesn't test the binding's size. Those counts are for our usual k-mesh. On a denser one, r²SCAN+rVV10's binding of S on Cu(100) goes from just under zero to 0.02 eV, which makes that sign wrong too. The cell's size is the largest numerical error that we found. In PBEsol tests of guests on Cu, Mo and Ru, terraces about 1.5 times as wide moved the binding by 0.01 to 0.12 eV, which is 5 to 40% of those over 0.1 eV. From five to seven layers, that of Cu in Mo ranged from 0.30 to 0.35 eV. From five to eight, that of In in Cu fell from 0.13 to 0.09 eV, though on a denser k-mesh only from 0.11 to 0.10. Denser meshes moved four guests' bindings by at most 0.02 eV (17%), but that of S on a thinner slab of Cu(100) from 0.03 to 0.06 eV. For 40 guests on Cu and Ag that we chose for their sensitivity to the mesh, one 1.4 times as dense each way as our usual one moved the bindings by a median of 0.03 eV and by at most 0.05 eV, and those over 0.1 eV by 4 to 30%. On Al, a mesh 1.7 times as dense each way as our usual one moved them by up to 0.05 eV, which took that of Ag from 0.25 to 0.20 eV (20%). Relaxing in each method moved those of In and O on Cu, which have no spin, by under 0.01 eV (5%). In r²SCAN+rVV10 it lowered that of Mo in Cu, whose moment differs between methods, by 0.03 eV (19%). Randomly moved starts found no lower site in four cases.", "binding_to_the_step_eV": {"r²SCAN+rVV10": 0.11, "PBEsol": 0.13, "RPBE": 0.04}, "agreement": "Its sign is too close to tell in at least one method, which is within 0.05 eV of zero.", "lowest_at_the_step": {"r²SCAN+rVV10": "site 2", "PBEsol": "site 2", "RPBE": "site 2, or site 3, within 0.05 eV"}, "check_of_the_k_mesh": "On the relaxations' mesh, which is about 2.1 times as coarse each way, PBEsol's binding changes by -53 meV (42%), and its energies relative to the terrace by up to 55 meV.", "log10_of_the_ratio_of_the_best_step_site's_occupancy_to_the_best_terrace_site's": {"25 °C": {"r²SCAN+rVV10": 1.9, "PBEsol": 2.2, "RPBE": 0.7}, "200 °C": {"r²SCAN+rVV10": 1.2, "PBEsol": 1.4, "RPBE": 0.4}, "400 °C": {"r²SCAN+rVV10": 0.8, "PBEsol": 1.0, "RPBE": 0.3}}, "change_in_the_step's_energy_at_this_coverage_meV_per_ang": {"r²SCAN+rVV10": -15, "PBEsol": -17, "RPBE": -5}, "clean_step_energy_from_thicker_slabs_meV_per_ang": {"r²SCAN+rVV10": 71, "PBEsol": 65, "RPBE": 46}, "sites": [{"site": 1, "place": "on the terrace", "nearest_atoms": "4 Cu of the terrace at 2.23 Å", "above_the_terrace's_plane_ang": 1.29, "energy_relative_to_the_lowest_on_the_terrace_eV": {"r²SCAN+rVV10": 0.0, "PBEsol": 0.0, "RPBE": 0.0}, "neighbours_from_the_guest_ang": ["Cu 1.31 1.30 -1.26", "Cu -1.31 1.30 -1.26", "Cu 1.31 -1.32 -1.24", "Cu -1.31 -1.32 -1.24", "Cu 0.00 -0.02 -3.04"]}, {"site": 2, "place": "at the step", "nearest_atoms": "2 Cu of the foot at 2.28 Å, 2 Cu of the terrace at 2.31 Å and 1 Cu of the edge at 2.39 Å", "beyond_the_edge_ang": 2.44, "above_the_edge_ang": -0.34, "energy_relative_to_the_lowest_on_the_terrace_eV": {"r²SCAN+rVV10": -0.11, "PBEsol": -0.13, "RPBE": -0.04}, "neighbours_from_the_guest_ang": ["Cu 1.34 -1.16 -1.43", "Cu -1.34 -1.16 -1.43", "Cu -1.28 1.37 -1.35", "Cu 1.28 1.37 -1.35", "Cu 0.00 -2.37 0.26", "Cu 0.00 0.08 -3.20"]}, {"site": 3, "place": "at the step", "nearest_atoms": "2 Cu of the edge at 2.22 Å and 2 Cu of the terrace at 2.25 Å", "beyond_the_edge_ang": -1.24, "above_the_edge_ang": 1.26, "energy_relative_to_the_lowest_on_the_terrace_eV": {"r²SCAN+rVV10": -0.01, "PBEsol": -0.02, "RPBE": -0.02}}], "clean_slab_in_PBEsol": {"work_function_eV": 4.59, "atom_of_the_terrace": {"neighbours_within_3.0_ang": 8, "filled_d_states'_centre_relative_to_the_Fermi_level_eV": -2.44}, "atom_of_the_foot": {"neighbours_within_3.0_ang": 10, "filled_d_states'_centre_relative_to_the_Fermi_level_eV": -2.66}, "atom_of_the_edge": {"neighbours_within_3.0_ang": 7, "filled_d_states'_centre_relative_to_the_Fermi_level_eV": -2.41}}, "bulk_lattices_ang": {"r²SCAN+rVV10": {"a": 3.571}, "PBEsol": {"a": 3.57}, "RPBE": {"a": 3.677}}, "run_times": ["r²SCAN+rVV10 fit of a bulk lattice, in VASP (1 atoms): 269 s on 16 vCPUs (AMD EPYC).", "PBEsol fit of a bulk lattice, in VASP (1 atoms): 50 s on 16 vCPUs (AMD EPYC).", "RPBE fit of a bulk lattice, in VASP (1 atoms): 55 s on 16 vCPUs (AMD EPYC).", "PBEsol relaxation of a slab, in VASP (27 atoms): 529 s on 16 vCPUs (AMD EPYC).", "PBEsol relaxation of a slab, in VASP, 4 runs (82 atoms): 1,307 to 2,522 s each on 32 vCPUs (AMD EPYC).", "PBEsol relaxation of a slab, in VASP, which ended unfinished, 5 runs (82 atoms): 2,509 to 3,358 s each on 32 vCPUs (AMD EPYC).", "PBEsol single point of a slab, in VASP, 5 runs (81 to 82 atoms): 979 to 1,278 s each on 32 vCPUs (Intel Xeon).", "r²SCAN+rVV10 single point of a slab, in VASP, 3 runs (82 atoms): 1,980 to 3,446 s each on 32 vCPUs (AMD EPYC, Intel Xeon).", "RPBE single point of a slab, in VASP, 3 runs (82 atoms): 1,438 to 2,130 s each on 32 vCPUs (AMD EPYC, Intel Xeon)."]}